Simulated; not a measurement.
{"formula": "Fr2S3", "space_group": "Cmc2_1", "property": "band gap", "method": {"name": "HSE06, without phonons or spin–orbit coupling, but for the values that name the coupling", "program": "dft", "known_error": "In our tests on 150 semiconductors to which it gave 1 to 4 eV, HSE06 missed the measured gap by 0.3 eV on average, and was up to about 1 eV too narrow in ionic ones."}, "notes": ["HSE06's band edges were sought on its k-mesh, at points where the ground state's bands lie at or near their edges, and where its own levels pointed to a narrower gap. So a place that symmetry doesn't fix is usually taken from those bands, and is only rough.", "The change that spin–orbit coupling makes to the gap is from HSE06 made self-consistent with it.", "Coordinates of k are in the reciprocal axes of the conventional cell.", "The remaining notes are on the crystal's structure and ground state.", "Nearly all the compounds of Fr from which the hull is built are copies of like elements' compounds, so a missing competing phase is likelier than usual."], "structure": {"cell": {"a": 7.681, "b": 11.291, "c": 8.092}, "sites": [["Fr", "4a", 0, 0.0686, 0], ["Fr", "4a", 0, 0.3998, 0.2241], ["S", "4a", 0, 0.2924, 0.6951], ["S", "8b", 0.2189, 0.3321, 0.8377]], "relaxed_in": "r²SCAN+rVV10", "starting_structure": "a guess, made by putting other elements into another crystal's structure, with its cell estimated from like compounds, by learned potentials and a fit to DFT's volumes"}, "values": {"band_gap_eV": 2.37, "gap_type": "indirect", "valence_top_at": "near k = (0.59, 0, 0)", "conduction_bottom_at": "zone-boundary point k = (0, 1, 0)", "least_direct_gap_eV": 2.45, "least_direct_gap_at": "zone-boundary point k = (0, 1, 0)", "band_gap_with_spin_orbit_eV": 2.35, "least_direct_gap_with_spin_orbit_eV": 2.45}, "ground_state": {"method": "r²SCAN+rVV10", "program": "dft", "energy_above_hull_meV_per_atom": 0, "band_gap_eV": 1.58, "band_gap_with_spin_orbit_eV": 1.57, "magnetic_order": "none"}, "run_times": {"this_property": ["HSE06 single point with band energies (10 atoms, 36 k-points, bands at 6 k-points): 29 s on 32 vCPUs (Intel Xeon).", "HSE06 single point with band energies (10 atoms, 16 k-points, bands at 1 k-point): 19 s on 16 vCPUs (Intel Xeon).", "HSE06+SOC single point with band energies (10 atoms, 16 k-points, bands at 1 k-point): 8.7 min on 32 vCPUs (Intel Xeon).", "Together these used 5.0 vCPU-hours."]}}